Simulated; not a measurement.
{"formula": "Ra2HfS4", "space_group": "I4/mmm", "property": "orbital make-up of the electronic states", "method": {"name": "r²SCAN+rVV10, with Löwdin's projections of the states", "program": "our DFT code", "known_error": "In our tests on 61 crystals, our DFT code and VASP agreed within 0.05 eV on a centre and 1 point on a share nine times in ten, but another choice of orbitals often changes a share by 10 to 60% of itself, and typically moves a centre by 0.1 eV, or by 0.3 for an early metal's d and 0.7 for a metal's p."}, "notes": ["Our DFT code projects the states on free atoms' orbitals, made orthogonal by Löwdin's method, and our own script averages over energy, so counts and shares are approximate.", "A shell's centre is the mean energy of the middle 80% of its filled states, over all its element's atoms, and its marks are the means around their 10% and 90% points. Its count includes its share of the bonds, so a formally empty shell has one too.", "Energies are from the valence-band top, and states are counted down to −17 eV. A shell may have gaps between its marks, so its centre is a mean and needn't be a level. Weight in a distant band can pull a mark far out, and the centre too.", "The shares of the highest filled and the lowest empty state are means over any states that are degenerate with them. Those within 0.3 eV can differ, since a flatter band nearby can outweigh that state.", "The rest of the states lies in shells that aren't named, such as most elements' outer s, or in no orbital, as between the atoms. Most metals' empty p shells aren't projected on, so their neighbours' counts and shares take in part of that weight.", "The empty d shell of Ra is projected on for the shares, and not for the counts.", "The d shell of Ra is wide enough to take in part of the neighbours' states, so its weight in the filled states can be too high.", "These states are calculated without spin–orbit coupling, which would split Hf 5d.", "The remaining notes are on the crystal's structure and ground state.", "Rough estimates, from structures that learned potentials relaxed, put some other structures of this formula higher, and DFT didn't calculate them.", "Nearly all the compounds of Ra from which the hull is built are copies of like elements' compounds, so a missing competing phase is likelier than usual.", "The gap in r²SCAN+rVV10 is typically 20 to 30% too narrow, by our tests."], "values": {"filled_shells": {"Hf 5d": {"electrons_per_atom": 2.7, "centre_eV": null, "lower_mark_eV": null, "upper_mark_eV": -1.5}, "S 3p": {"electrons_per_atom": 5.1, "centre_eV": -1.67, "lower_mark_eV": -3.6, "upper_mark_eV": -0.3}}, "shares_within_0.3_eV_of_the_valence_band_top_percent": {"S 3p": 91, "Ra 6d": 5, "Hf 5d": 1, "the rest": 3}, "shares_within_0.3_eV_of_the_conduction_band_bottom_percent": {"Hf 5d": 84, "Ra 6d": 6, "S 3p": 5, "the rest": 5}, "shares_of_the_highest_filled_state_percent": {"S 3p": 92, "Ra 6d": 4, "the rest": 4}, "shares_of_the_lowest_empty_state_percent": {"Hf 5d": 88, "Ra 6d": 7, "the rest": 5}}, "structure": {"cell": {"a": 4.964, "c": 16.128}, "sites": [["Ra", "4e", 0, 0, 0.3573], ["Hf", "2a", 0, 0, 0], ["S", "4c", 0, 0.5, 0], ["S", "4e", 0, 0, 0.1592]], "relaxed_in": "r²SCAN+rVV10", "starting_structure": "a guess, made by putting other elements into another crystal's structure, with its cell estimated from like compounds, by learned potentials and a fit to DFT's volumes"}, "ground_state": {"method": "r²SCAN+rVV10", "program": "our DFT code", "energy_above_hull_meV_per_atom": 0, "magnetic_order": "none"}, "notes_on_the_results": {"notes": ["Part of Hf 5d lies far down, among the s bands, which pull its lower mark down to −11.6 eV, and can pull its centre too, which comes out at −3.74 eV, so neither is given as a value."]}, "run_times": {"this_property": ["Our DFT code, r²SCAN+rVV10 single point with density of states, 2 runs (7 atoms, 6×6×6 k-mesh, 12×12×12 k-mesh for the density of states): 22 to 28 s each on 16 vCPUs (Intel Xeon).", "Of these, the runs added for the analysis of the shells (methods run: r²SCAN+rVV10) used 7.5 vCPU-minutes.", "Of these, the runs added for the analysis of the band edges (methods run: r²SCAN+rVV10) used 5.9 vCPU-minutes.", "A calculation may also rest on runs that weren't added for it."]}}